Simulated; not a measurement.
{"material": "P6₃/mmc Co(0001) on P6₃/mmc WS₂(0001)", "family": "metals on semiconductors and insulators", "design": {"substrate": "WS2", "film": "Co", "fit": 1}, "method": "One abrupt interface between two stoichiometric slabs in vacuum, at 0 K, with the film strained to the substrate. Indices are on the axes of each space group's standard setting. Each crystal was relaxed beforehand in r²SCAN+rVV10 in VASP. The learned potential PET-MAD ranked its faces and endings, and with D3 chose the arrangement, and but for magnetic metals and some other magnets set the film's thinning and inner displacements and each slab's far face, which DFT holds as they are. r²SCAN+rVV10 in our DFT code (PAW, 480 eV, dipole correction) relaxed up to 6 Å on each side of the interface, and the same atoms of each slab alone, for up to three pairs of endings. The values are those of the pair with the highest work of separation less the cost of its two cuts, which is the potential's less what the bare slabs gain in DFT. Band edges are those of the unstrained bulk crystals in HSE06, plus any spin–orbit shift from r²SCAN in VASP, lined up by the atoms' potentials in each slab's middle, and followed to the interface along any field there.", "check_against_measurements": {"summary": "The barriers were compared with published measurements on 249 pairs, whatever face was measured and with a pair's two barriers related by its measured gap, and were 0.45 eV off for electrons and 0.53 for holes (root mean square), with the largest misses on wide gaps. Their differences between two substrates under one metal beat predicting none, though for electrons only narrowly without the gaps of over 5 eV, but those between two metals on one substrate didn't: they were 0.44 eV off against 0.38, though 70% of those measured at 0.2 eV or more had the right sign. The works were compared with those of 62 pairs, mostly from liquid drops on ceramics or glass and then raised by 28% (the median by which the solid metals' calculated surface energies exceed their liquids' measured surface tensions), and were 0.76 J/m² too high on average, most of all on nitrides, SiC and diamond, and their differences were worse than predicting none (1.04 against 0.54 J/m²). The dipole is unchecked. Where two metals' barriers were calculated to differ by 0.65 eV or more, the measured difference was typically a third of that, so a ranking of metals is the calculation's, and may not hold in real contacts. The 25 electron barriers that were calculated at 0.6 eV or less, with 1.5 eV or more for holes, were 0.5 eV too low on average. About a fifth of the library was added after this comparison: most of its magnets, ordered alloys and semimetals, every crystal of over 24 atoms, and those with Pr, Nd or a noble gas. Eleven electron barriers with those metals, seven of them Cr's, were then 0.77 eV off, or 0.43 without Cr on BN, which was 2.2 eV too low. Three more were stopped unfinished.", "properties": {"electron barrier": {"bar": "missed, with an error in a change of substrate of 0.63 eV, against a bar of 0.40 and 1.31 for predicting no change", "least_change_taken_as_resolved": "0.65 eV"}, "hole barrier": {"bar": "missed, with an error in a change of substrate of 0.80 eV, against a bar of 0.40 and 1.71 for predicting no change", "least_change_taken_as_resolved": "0.8 eV"}}, "failed": {"a barrier's change between two metals on one substrate": "an error of 0.44 eV, against a bar of 0.40 and 0.38 for predicting no change", "work of separation": "an error in a change of 1.04 J/m², against a bar of 0.45 and 0.54 for predicting no change"}}, "known_limit": "Against measurements of liquid metals on crystals with a gap, this method's works of separation did worse than predicting no change. They are those of ideal, clean faces, and can be many times the measured ones, above all on diamond, SiC and nitrides.", "warnings": ["Nothing tests how far the two crystals would react in time, or whether this interface could be grown. Other faces, endings or oxygen contents can give very different values."], "substrate": {"formula": "WS2", "space_group": "P6_3/mmc", "lattice_lengths_A": [3.167, 3.167, 12.419], "face": "(0001)", "cells_in_the_ending": 1, "outer_planes_before_relaxing": "S, W at 1.6 Å", "on_the_relaxed_bare_face": "each element's outermost atom lies at a depth of 0.0 Å for S and 1.6 Å for W", "hse06_gap_eV": 1.5, "r2scan_rvv10_gap_without_spin_orbit_coupling_eV": 1.11, "spin_orbit_coupling_included": true, "bare_ionisation_energy_eV": 5.46, "bare_electron_affinity_eV": 3.95}, "film": {"formula": "Co", "space_group": "P6_3/mmc", "lattice_lengths_A": [2.466, 2.466, 4.003], "face": "(0001)", "cells_in_the_ending": 1, "outer_planes_before_relaxing": "Co, Co at 2.0 Å", "note": "The lattice lengths are the unstrained crystal's, and the bare levels the strained film's.", "bare_work_function_eV": 5.24}, "fit": "7 cells of Co(0001) on 4 of WS₂(0001), with [1-540] along [11-20], in 34.8 Å² and 90 atoms; the film is strained by −2.9% and −2.9% in the plane and +3.2% along its normal", "values": {"electron_barrier_eV": 0.65, "hole_barrier_eV": 0.86, "work_of_separation_J_per_m2": 0.95, "shortest_distance_across_A": 2.19, "interface_dipole_eV": 0.64}, "standard_errors": {}, "definitions": {"electron_barrier_eV": "The substrate's conduction edge less the Fermi level.", "hole_barrier_eV": "The Fermi level less the substrate's valence edge.", "work_of_separation_J_per_m2": "The energy to part the interface into two relaxed slabs, with the film still strained.", "shortest_distance_across_A": "The shortest distance between an atom of the substrate and one of the film.", "interface_dipole_eV": "How far joining raises the film's levels against the substrate's, from where a common vacuum level puts them."}, "search": ["the learned potential PET-MAD, with D3's dispersion, relaxed 32 placings, and has a work of separation of 1.93 J/m² for this one", "WS₂ ends, before relaxing and in one cell of its face, in S, W at 1.6 Å", "Co ends, before relaxing and in one cell of its face, in Co, Co at 2.0 Å", "the potential has no spin, and was given Ni in place of Co", "in the search, ferromagnetic Co kept its bulk's structure throughout"], "other_endings": [], "bonding": "shortest distance across 2.19 Å (Co–S, the film's atom first); contacts within 1.17 times their covalent radii and 0.7 Å of both atoms' shortest: Co–S 20.1 per nm² at 2.19–2.62 Å", "structure": {"cell_A": [[6.335, 0.0, 0.0], [-3.167, 5.486, 0.0], [0.0, 0.0, 48.0]], "symbols": "S W S S W S S W S S W S S W S S W S S W S S W S S W S S W S S W S S W S S W S S W S S W S S W S Co Co Co Co Co Co Co Co Co Co Co Co Co Co Co Co Co Co Co Co Co Co Co Co Co Co Co Co Co Co Co Co Co Co Co Co Co Co Co Co Co Co", "substrate_atoms": 48, "positions_from_the_learned_potential_A": [[1.58, 0.91, 6.96], [-0.0, 1.83, 8.53], [1.58, 0.91, 10.09], [-0.0, 1.83, 13.14], [1.58, 0.91, 14.7], [-0.0, 1.83, 16.26], [1.58, 0.91, 19.35], [-0.0, 1.83, 20.91], [1.58, 0.91, 22.47], [0.0, 1.82, 25.55], [1.57, 0.9, 27.11], [-0.02, 1.83, 28.72], [0.0, 3.66, 6.96], [-1.58, 4.57, 8.53], [0.0, 3.66, 10.09], [-1.58, 4.57, 13.14], [-0.0, 3.66, 14.7], [-1.58, 4.57, 16.26], [-0.0, 3.66, 19.35], [-1.58, 4.57, 20.91], [-0.0, 3.66, 22.47], [-1.57, 4.57, 25.55], [0.0, 3.65, 27.12], [-1.56, 4.58, 28.72], [4.75, 0.91, 6.96], [3.17, 1.83, 8.53], [4.75, 0.91, 10.09], [3.17, 1.83, 13.14], [4.75, 0.91, 14.7], [3.17, 1.83, 16.26], [4.75, 0.91, 19.35], [3.17, 1.83, 20.91], [4.75, 0.91, 22.47], [3.17, 1.82, 25.55], [4.76, 0.89, 27.1], [3.17, 1.82, 28.62], [3.17, 3.66, 6.96], [1.58, 4.57, 8.53], [3.17, 3.66, 10.09], [1.58, 4.57, 13.14], [3.17, 3.66, 14.7], [1.58, 4.57, 16.26], [3.17, 3.66, 19.35], [1.58, 4.57, 20.91], [3.17, 3.66, 22.47], [1.59, 4.55, 25.55], [3.18, 3.66, 27.11], [1.6, 4.54, 28.72], [3.66, 0.46, 41.04], [3.21, 1.76, 38.97], [3.66, 0.46, 36.9], [3.21, 1.76, 34.84], [3.66, 0.46, 32.77], [3.21, 1.76, 30.71], [1.85, 2.02, 41.04], [1.4, 3.33, 38.97], [1.85, 2.02, 36.9], [1.4, 3.33, 34.84], [1.85, 2.02, 32.77], [1.4, 3.33, 30.71], [-1.77, 5.16, 41.04], [0.94, 0.98, 38.97], [-1.77, 5.16, 36.9], [0.94, 0.98, 34.84], [-1.77, 5.16, 32.77], [0.94, 0.98, 30.71], [0.04, 3.59, 41.04], [-0.41, 4.9, 38.97], [0.04, 3.59, 36.9], [-0.41, 4.9, 34.84], [0.04, 3.59, 32.77], [-0.41, 4.9, 30.71], [-0.41, 1.24, 41.04], [-0.87, 2.55, 38.97], [-0.41, 1.24, 36.9], [-0.87, 2.55, 34.84], [-0.41, 1.24, 32.77], [-0.87, 2.55, 30.71], [2.3, 4.37, 41.04], [5.02, 0.19, 38.97], [2.3, 4.37, 36.9], [5.02, 0.19, 34.84], [2.3, 4.37, 32.77], [5.02, 0.19, 30.71], [4.11, 2.81, 41.04], [3.66, 4.11, 38.97], [4.11, 2.81, 36.9], [3.66, 4.11, 34.84], [4.11, 2.81, 32.77], [3.66, 4.11, 30.71]], "relaxed_positions_A": [[1.58, 0.91, 6.96], [-0.0, 1.83, 8.53], [1.58, 0.91, 10.09], [0.0, 1.83, 13.14], [1.58, 0.91, 14.7], [0.0, 1.83, 16.26], [1.58, 0.91, 19.35], [0.0, 1.83, 20.91], [1.58, 0.91, 22.47], [-0.01, 1.84, 25.46], [1.57, 0.93, 27.03], [-0.04, 1.86, 28.62], [0.0, 3.66, 6.96], [-1.58, 4.57, 8.53], [0.0, 3.66, 10.09], [-1.58, 4.57, 13.14], [0.0, 3.66, 14.7], [-1.58, 4.57, 16.26], [0.0, 3.66, 19.35], [-1.58, 4.57, 20.91], [0.0, 3.66, 22.47], [-1.58, 4.58, 25.46], [0.0, 3.67, 27.01], [-1.56, 4.59, 28.63], [4.75, 0.91, 6.96], [3.17, 1.83, 8.53], [4.75, 0.91, 10.09], [3.17, 1.83, 13.14], [4.75, 0.91, 14.7], [3.17, 1.83, 16.26], [4.75, 0.91, 19.35], [3.17, 1.83, 20.91], [4.75, 0.91, 22.47], [3.16, 1.83, 25.46], [4.75, 0.91, 27.01], [3.17, 1.83, 28.58], [3.17, 3.66, 6.96], [1.58, 4.57, 8.53], [3.17, 3.66, 10.09], [1.58, 4.57, 13.14], [3.17, 3.66, 14.7], [1.58, 4.57, 16.26], [3.17, 3.66, 19.35], [1.58, 4.57, 20.91], [3.17, 3.66, 22.47], [1.59, 4.57, 25.46], [3.18, 3.67, 27.02], [1.59, 4.56, 28.62], [3.66, 0.45, 41.02], [3.21, 1.76, 38.96], [3.66, 0.45, 36.89], [3.2, 1.75, 34.9], [3.66, 0.46, 32.79], [3.21, 1.76, 30.77], [1.85, 2.02, 41.02], [1.4, 3.32, 38.96], [1.85, 2.02, 36.89], [1.39, 3.32, 34.88], [1.86, 2.02, 32.81], [1.41, 3.35, 30.87], [-1.77, 5.15, 41.02], [0.94, 0.97, 38.96], [-1.77, 5.15, 36.89], [0.94, 0.97, 34.9], [-1.77, 5.16, 32.82], [0.93, 0.99, 30.89], [0.04, 3.59, 41.02], [-0.41, 4.89, 38.96], [0.04, 3.59, 36.89], [-0.41, 4.89, 34.88], [0.04, 3.58, 32.8], [-0.45, 4.89, 30.85], [-0.41, 1.23, 41.02], [-0.87, 2.54, 38.96], [-0.41, 1.23, 36.89], [-0.87, 2.54, 34.89], [-0.41, 1.23, 32.81], [-0.83, 2.49, 30.82], [2.3, 4.37, 41.02], [5.02, 0.19, 38.96], [2.3, 4.37, 36.89], [5.01, 0.19, 34.89], [2.31, 4.37, 32.82], [5.01, 0.14, 30.85], [4.11, 2.8, 41.02], [3.66, 4.11, 38.96], [4.11, 2.8, 36.89], [3.66, 4.1, 34.89], [4.12, 2.79, 32.79], [3.7, 4.11, 30.88]], "largest_force_eV_per_A": 0.045}, "run_times": ["structure search with the learned potential PET-MAD and D3 (90 atoms): 92 s on 16 vCPUs (Intel Xeon).", "r²SCAN+rVV10 potentials and edges of a bulk crystal in our DFT code (6 atoms): 7 s on 16 vCPUs (AMD EPYC).", "HSE06 band edges of a bulk crystal in our DFT code (6 atoms): 10 s on 16 vCPUs (AMD EPYC).", "r²SCAN+rVV10 relaxation of a slab in our DFT code, 3 runs (42 to 90 atoms): 25 to 961 s each on 16 vCPUs (AMD EPYC).", "r²SCAN+rVV10 single point of a slab in our DFT code (90 atoms): 401 s on 60 vCPUs (AMD EPYC).", "r²SCAN+rVV10 single point of a slab in our DFT code, 2 runs (42 to 48 atoms): 73 to 221 s each on 16 vCPUs (Intel Xeon)."]}